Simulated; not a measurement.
{"reaction": "TiF4 + CH3C(O)OH → Ti(CH3C(O)O)F3 + HF", "what": "Protolysis in the gas: the CH3C(O)O of CH3C(O)OH takes the place of F on Ti, and that leaves with its H.", "abbreviations": {"CH3C(O)O": "acetate"}, "about": "One reaction of two uncharged molecules in the gas. The first is a precursor for atomic layer or chemical vapour deposition, a fragment of one or the product of its earlier exchanges, and the other a co-reactant, etchant, by-product or radical that it may meet. Such reactions run where doses overlap, and are only analogues of those on a surface. The reaction was listed by rule, so the same pair may react faster in another way, and its molecules may never have been made. Each is taken as a monomer, though some, such as BH3 and many of Al's, dimerise. Formulas show which atoms are joined, and no multiple bonds.", "method": {"program": "PySCF 2.15.1, in Gaussian basis sets with density fitting. Elements beyond Kr have scalar-relativistic core potentials, and lighter ones no relativity.", "search": "The learned potential OrbMol-v2 searched each molecule's shapes, conformers and spins. It sought the path from random guesses with the bonds half made, and by drawing the free molecules together, and followed each saddle down on both sides. Isomers of one complex are taken to interconvert freely.", "structures": "The lowest few forms of each molecule and the lowest path's saddles were relaxed in ωB97X-D3(BJ), in def2-TZVP with def2-SVP on C and H. So were that path's intermediates, and the reactants' complex and the deepest one where the potential binds them by over 34 kJ/mol, in one whole spin. That functional also gave the harmonic vibrations (by finite differences), the dipoles, the Mayer bond orders and the Hirshfeld charges, whose free atoms are spherical, spin-restricted Hartree–Fock ones.", "energies": "Single points on those structures in def2-TZVPD, with no counterpoise correction. ωB97M-V is the main method, and each molecule has the spin that is lowest in it. Open shells are unrestricted, and so is a singlet saddle, pair's complex or molecule with a partly filled d shell, where ωB97X-D3(BJ) finds that lower. Those states were tested for stability only in that functional, from which the others start. The d⁰ molecules of Cr, Ru and Os were tested too, unless a doubt says otherwise, but are taken as open shells only where all four functionals prefer that by 8 kJ/mol or more, since exact exchange favours it. Other singlet molecules are restricted and untested. r²SCAN has no exact exchange, and usually puts barriers too low. Spin–orbit coupling is left out, but for the levels of free O, OH and halogen atoms, which are from separate first-order PBE0 runs in our DFT code.", "CCSD(T)": "On restricted Hartree–Fock orbitals with a frozen core, in def2-TZVPP, plus MP2's change on going to def2-QZVPP. It isn't extrapolated to a complete basis. Transition metals' outer s and p shells, and the d shells of Ga to Br and In to I, are correlated in these valence bases with no counterpoise correction, which overbinds their saddles and complexes (by up to 26 kJ/mol, or 39%, in a few tests in MP2).", "thermal_terms": "Ideal gases at 1 bar, of rigid rotors with unscaled harmonic vibrations, each in one conformer. The entropy of modes under about 100 cm⁻¹ is damped by Grimme's formula. All the methods share these terms.", "rates": "Transition-state theory from the free reactants over each saddle, with Eckart's tunnelling. That is in series with their meeting, as hard spheres 5 Å across, and with the products' parting, by detailed balance with such a meeting (or for a single product, with its falling apart at kT/h). They're forward rates, in the limit of high pressure, with any complex in a steady state. An error of 10 kJ/mol changes one eightfold at 300 °C. The shared entropies' error can be tenfold too, and isn't in the spread."}, "known_errors": ["Against measurements on small molecules, ωB97M-V missed three of our five marks. Its reaction enthalpies are off by 7 kJ/mol on average (8%) in 27 cases with no transition metal, which passed, and by 20 (24%) in 14 with one, which missed. Its 16 rates of abstraction are off threefold on average, which passed. Its 12 other rates are off twentyfold, and their changes between like cases by 106%, which missed. The worst are its only two of transition metals: Ti(NMe2)4 with NH3 is ten million times too slow, for no known reason, and Fe(CO)4 with H2, which changes spin, 20,000 times too fast. Its 20 activation energies are off by 7 kJ/mol (42%), which missed. In that order CCSD(T), which lacks that Ti case, is off by 6%, 16%, elevenfold, eightfold and 21%. Four more cases have no calculated rate. Nearly all the rates are of silanes and germanes, and none is of Mo, W, Ru, Rh or Ir, nor of an exchange between centres, a silylation, an addition to an oxo or a transfer of O.", "In 47 random cases with a rate, most of them small, a separate search from other random starts gave one over ten times higher in 1 (2%), by 300,000 times, and over ten times lower in 2.", "DFT refines only the potential's lowest saddle for a stage, unless that fails. "], "molecules": {"TiF4": {"spin": "singlet", "reacting_bonds": ["Ti–F 1.74 Å, order 0.98"], "dipole_D": 0.0, "symmetry_number": 12}, "CH3C(O)OH": {"spin": "singlet", "reacting_bonds": ["H–O 0.97 Å, order 0.95"], "dipole_D": 1.77, "symmetry_number": 1}, "Ti(CH3C(O)O)F3": {"spin": "singlet", "reacting_bonds": ["Ti–O 1.99 Å, order 0.65; summed over that group's 2 donor atoms, 1.14"], "dipole_D": 4.22, "symmetry_number": 1}, "HF": {"spin": "singlet", "reacting_bonds": ["H–F 0.93 Å, order 0.97"], "dipole_D": 1.9, "symmetry_number": 1}}, "reaction_enthalpy_at_298_K_kJ_mol": {"ωB97M-V": 24.7, "PW6B95-D3(BJ)": 23.7, "PBE0-D3(BJ)": 25.4, "r²SCAN-D4": 23.8, "CCSD(T)": 10.7, "range": "14.7 kJ/mol, 68% of their mean size", "signs": "agree"}, "of_which_zero_point_kJ_mol": -8.0, "reaction_entropy_at_298_K_J_mol_K": -13.8, "ωB97M-V_reaction_free_energy_at_1_bar_kJ_mol": {"100 °C": 30.4, "200 °C": 32.3, "300 °C": 34.1, "400 °C": 35.9}, "paths": [{"whole_spin": "singlet", "tries": 192, "path": "The lowest found. A lower one may exist.", "stages": [{"saddle_between": "the reactants' complex and the products' complex, by descents in DFT", "imaginary_mode_cm-1": "140i", "enthalpy_over_the_free_reactants_at_298_K_kJ_mol": {"ωB97M-V": 16.1, "PW6B95-D3(BJ)": 17.5, "PBE0-D3(BJ)": 19.4, "r²SCAN-D4": 8.6, "CCSD(T)": 7.6, "range": "11.8 kJ/mol, 85% of their mean size", "signs": "agree"}, "of_which_zero_point_kJ_mol": -0.1, "entropy_at_298_K_J_mol_K": -160.1, "parting": ["Ti–F 2.28 Å, order 0.29", "H–O 1.63 Å, order 0.11"], "forming": ["Ti–O 1.97 Å, order 0.66; summed over that group's 2 donor atoms, 0.91", "H–F 0.97 Å, order 0.82"], "charge_on_the_first_reactants_atoms_e": -0.06, "structure_Å": "Ti 0.00 0.00 0.00; F 0.44 0.73 -1.53; F 0.84 0.81 1.28; F 0.86 -1.51 -0.17; F -1.42 1.79 0.01; C -3.65 -1.81 0.06; H -4.02 -1.75 1.10; H -4.43 -1.56 -0.66; H -3.32 -2.85 -0.10; C -2.46 -0.92 -0.11; O -1.56 -0.89 0.82; O -2.28 -0.22 -1.14; H -1.96 1.30 -0.62"}], "lowest_complexes_found": [{"what": "the reactants' complex", "enthalpy_over_the_free_reactants_at_298_K_kJ_mol": {"ωB97M-V": -69.0, "PW6B95-D3(BJ)": -65.8, "PBE0-D3(BJ)": -65.8, "r²SCAN-D4": -72.4, "range": "6.6 kJ/mol, 10% of their mean size", "signs": "agree"}, "entropy_at_298_K_J_mol_K": -152.0, "parting": ["Ti–F 1.82 Å, order 0.75", "H–O 0.99 Å, order 0.90"], "forming": ["Ti–O 2.20 Å, order 0.31", "H–F 1.70 Å, order 0.08"], "charge_on_the_first_reactants_atoms_e": -0.19}]}], "rates": {"°C": [100, 200, 300, 400], "log10_rate_constant_cm3_per_molecule_and_s": {"ωB97M-V": [-17.1, -16.5, -16.0, -15.7], "PW6B95-D3(BJ)": [-17.3, -16.6, -16.2, -15.8], "PBE0-D3(BJ)": [-17.6, -16.8, -16.3, -16.0], "r²SCAN-D4": [-16.0, -15.6, -15.4, -15.1], "CCSD(T)": [-15.9, -15.5, -15.3, -15.0], "range": [1.7, 1.3, 1.0, 1.0]}, "ωB97M-V_log10_chance_per_collision": [-7.6, -7.1, -6.7, -6.4], "ωB97M-V_limited_at_300_°C_by": "a saddle", "ωB97M-V_tunnelling_factor_at_the_highest_saddle": [1.0, 1.0, 1.0, 1.0]}, "run_times": ["search over shapes, conformers and spins, with the learned potential OrbMol-v2, 4 runs (2 to 11 atoms): 12 to 27 s each on 4 vCPUs (AMD EPYC, Intel Xeon).", "ωB97X-D3(BJ) relaxations and vibrations, and single points in four functionals, in PySCF, 2 runs (5 to 11 atoms): 105 to 1,166 s each on 8 vCPUs (AMD EPYC).", "ωB97X-D3(BJ) relaxations and vibrations, and single points in four functionals, in PySCF, 2 runs (2 to 8 atoms): 10 to 142 s each on 4 vCPUs (AMD EPYC).", "search for a reaction's path, with the learned potential OrbMol-v2, 2 runs (13 atoms): 373 to 487 s each on 16 vCPUs (AMD EPYC).", "ωB97X-D3(BJ) saddle search and vibrations, and single points in four functionals, in PySCF (13 atoms): 1,676 s on 8 vCPUs (AMD EPYC).", "ωB97X-D3(BJ) relaxation of a complex, its vibrations, and single points in four functionals, in PySCF (13 atoms): 1,848 s on 8 vCPUs (AMD EPYC).", "CCSD(T) in a triple-zeta basis, and MP2 in that and a quadruple-zeta one, in PySCF (13 atoms): 7,576 s on 32 vCPUs (Intel Xeon).", "CCSD(T) in a triple-zeta basis, and MP2 in that and a quadruple-zeta one, in PySCF, 2 runs (5 to 8 atoms): 94 to 162 s each on 8 vCPUs (AMD EPYC).", "CCSD(T) in a triple-zeta basis, and MP2 in that and a quadruple-zeta one, in PySCF (11 atoms): 2,316 s on 16 vCPUs (AMD EPYC).", "CCSD(T) in a triple-zeta basis, and MP2 in that and a quadruple-zeta one, in PySCF (2 atoms): 4 s on 4 vCPUs (AMD EPYC)."]}